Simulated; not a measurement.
{"property": "nucleation of a metal on a surface: a small cluster, flat against heaped", "metal": "Ag", "atoms": 6, "substrate": "Rh(111)", "series": ["Ag clusters on Rh(111), by the number of atoms", "Clusters of 6 atoms on Rh(111), by the metal", "Clusters of 6 Ag atoms, by the substrate"], "slab": "The slab was cut from the bulk crystal, and its lowest 32 atoms are held. Its cell has 64 atoms.", "method": "Plane-wave PAW DFT, with a dipole correction, a 3×3 k-mesh and 0.15 eV of Gaussian smearing, from which the energies are extrapolated to none. PBEsol (cutoff 420 eV) chose the structures. r²SCAN+rVV10 (450 eV) and RPBE (420 eV) relaxed those again wherever they give a value, with no wider search. Each of these has its own lattice constant. In the DFT code each final energy had a search for lower electronic states with collinear spins, which doesn't try every magnetic order. There is no spin–orbit, zero-point or thermal term, and no vibrations were calculated. The free atom is in each method's lowest state, which needn't be the real atom's.", "search": "The learned potentials PET-MAD-S v1.6.0 and PET-OMat-S v1.0.0 (with D3) relaxed 200 random, grown and altered starts, and any that split or came within 4.3 Å of its periodic image was dropped. PBEsol at 420 eV on a 2×2 k-mesh shifted off Γ began to relax 22 of their low structures, and went on with 8, of which 4 had the full settings. A potential also chose some of the relaxations' steps, but every structure here ends on DFT's own forces (at most 0.06 eV/Å, or 0.08 in the other relaxed methods).", "definitions": "A cluster is heaped if an atom sits on top of others, or stands over 1.2 Å above one and clearly further from the slab, so an upright one counts. Any other is called flat, and can be tilted, puckered or even three-dimensional. Either may be a saddle. One under which a bond of the slab has parted counts apart, as reacted. Reactions, alloying and defects weren't searched for. But for their difference, the energies are of the lower of flat and heaped, and a positive binding is a gain.", "known_errors": "This method missed our own marks against measurements. In r²SCAN+rVV10, dimers' binding on metals had a median error of 47% (0.09 eV; always guessing the measured median gives 34%), too strong in 6 of 14, with the right sign in 10 of 11 changes over 0.1 eV. Lone atoms' binding, nearly all on metals, had a median error of 26% (0.53 eV; always guessing the measured median gives 15%), too strong in 21 of 26, with the right sign in 48 of 62 changes over 0.1 eV. Whether the flat cluster of six is the lower gave the observed wetting in 50 of 59 pairs, and wrongly said 'wets' in 9 and 'does not wet' in 0, while guessing that metals alone are wetted gets 50. No nitride, silica or passivated face was among these. A search of twice the effort from another seed, on 25 random pairs of this sort, ended over 0.1 eV lower for 8 of 129 structures and as much higher for 1 (by at most 1.2 eV, or 11% of that one's binding against free atoms). It found 6 forms that the first hadn't, and missed 3. With a denser mesh (and a metal one layer thicker) or a wider sheet, the binding per atom of 12 clusters of four against free atoms moved by at most 0.09 eV (2%). Heaped less flat moved by at most 0.11 eV (10% of its mean size), but for one case whose new search missed the lowest heap, by 2.0 eV.", "doubts": ["Some of these results are doubtful; see the notes after them."], "energies_eV": {"heaped less flat, for the whole cluster (positive if flat is lower)": {"PBEsol": 0.7, "RPBE": 0.53}, "binding per atom, against lone adatoms": {"PBEsol": 0.27, "r²SCAN+rVV10": 0.28, "RPBE": 0.14}, "binding of the last atom, against a lone adatom": {"PBEsol": 0.41, "r²SCAN+rVV10": 0.43, "RPBE": 0.21}, "energy per atom over the bulk metal": {"PBEsol": 0.02, "r²SCAN+rVV10": 0.03, "RPBE": -0.09}, "binding per atom, against free atoms": {"PBEsol": 3.06, "r²SCAN+rVV10": 3.15, "RPBE": 2.11}, "binding against two clusters, of 4 and 2 atoms": {"PBEsol": 0.62, "r²SCAN+rVV10": 0.65, "RPBE": 0.31}, "binding against two clusters, of 3 and 3 atoms": {"PBEsol": 0.58, "r²SCAN+rVV10": 0.62, "RPBE": 0.28}}, "agreement_on_the_sign": {"heaped less flat, for the whole cluster (positive if flat is lower)": "all 2 methods agree", "binding per atom, against lone adatoms": "all 3 methods agree"}, "changes_of_form": ["In r²SCAN+rVV10 the heaped cluster became flat."], "structures_in_PBEsol": {"surface_cell_ang": [[10.69, 0.0], [5.35, 9.26]], "flat": {"shape": "planar", "raised_atoms": 0, "distances_between_neighbours_ang": [2.78, 2.78, 2.78, 2.78, 2.78, 2.78, 2.82, 2.82, 2.82], "each_atom's_nearest_in_the_slab_ang": ["Rh 2.68, Rh 2.74, Rh 2.74", "Rh 2.75, Rh 2.75, Rh 2.81", "Rh 2.75, Rh 2.75, Rh 2.81", "Rh 2.68, Rh 2.74, Rh 2.75", "Rh 2.75, Rh 2.75, Rh 2.81", "Rh 2.68, Rh 2.74, Rh 2.74"], "heights_over_the_clean_slab's_highest_atom_but_H_ang": [2.23, 2.3, 2.3, 2.23, 2.3, 2.23], "largest_move_of_a_slab_atom_but_H_ang": 0.04, "bader_charge_e": 0.24, "atoms'_Hirshfeld_moments_muB": [0.0, 0.0, 0.0, 0.0, 0.0, 0.0], "moment_of_the_cell_muB": 0.0, "work_function_eV": 4.2, "binding_within_the_cluster_lifted_off_and_frozen_eV": 9.62, "binding_of_that_frozen_cluster_to_the_slab_eV": 8.77, "distance_to_its_periodic_image_ang": 5.1, "atoms_from_its_middle_ang": ["Ag -2.77 -1.60 -0.04", "Ag -1.41 0.81 0.04", "Ag 1.41 0.82 0.04", "Ag 0.00 3.20 -0.04", "Ag 0.00 -1.63 0.04", "Ag 2.78 -1.60 -0.04"], "nearest_slab_atoms_ang": ["Rh -4.04 -2.33 -2.28", "Rh 0.00 4.66 -2.28", "Rh 4.04 -2.33 -2.28", "Rh -1.37 2.34 -2.25", "Rh 2.71 0.01 -2.25", "Rh -1.34 -2.35 -2.25", "Rh 1.34 -2.35 -2.25", "Rh -2.71 0.01 -2.25", "Rh 1.37 2.34 -2.25", "Rh 0.00 0.00 -2.25"]}, "heaped": {"shape": "three-dimensional", "raised_atoms": 1, "distances_between_neighbours_ang": [2.64, 2.7, 2.7, 2.81, 2.81, 2.81, 2.81, 2.86, 2.95, 2.95], "each_atom's_nearest_in_the_slab_ang": ["Rh 2.66, Rh 2.74, Rh 2.81", "Rh 2.65, Rh 2.77, Rh 2.77", "Rh 2.65, Rh 2.80, Rh 2.83", "Rh 3.56", "Rh 2.65, Rh 2.80, Rh 2.83", "Rh 2.66, Rh 2.74, Rh 2.81"], "heights_over_the_clean_slab's_highest_atom_but_H_ang": [2.26, 2.23, 2.28, 3.47, 2.28, 2.26], "largest_move_of_a_slab_atom_but_H_ang": 0.07, "bader_charge_e": 0.23, "atoms'_Hirshfeld_moments_muB": [0.0, 0.0, 0.0, 0.0, 0.0, 0.0], "moment_of_the_cell_muB": 0.0, "work_function_eV": 4.39, "binding_within_the_cluster_lifted_off_and_frozen_eV": 9.49, "binding_of_that_frozen_cluster_to_the_slab_eV": 8.2, "distance_to_its_periodic_image_ang": 5.8, "atoms_from_its_middle_ang": ["Ag 2.37 0.29 -0.20", "Ag -2.05 1.18 -0.23", "Ag -1.84 -1.76 -0.19", "Ag -0.03 0.01 1.01", "Ag 0.61 2.48 -0.19", "Ag 0.94 -2.19 -0.20"], "nearest_slab_atoms_ang": ["Rh -0.57 1.86 -2.48", "Rh -1.89 -0.44 -2.48", "Rh -3.26 1.88 -2.48", "Rh 2.18 -2.80 -2.47", "Rh 3.51 -0.48 -2.47", "Rh -0.54 -2.81 -2.43", "Rh 2.16 1.87 -2.43", "Rh 0.81 -0.47 -2.41", "Rh -3.22 -2.78 -2.44", "Rh 0.80 4.18 -2.44"]}}, "lone_adatom": {"binding_against_the_free_atom_eV": {"PBEsol": 2.79, "r²SCAN+rVV10": 2.87, "RPBE": 1.97}, "in_PBEsol": {"each_atom's_nearest_in_the_slab_ang": ["Rh 2.68, Rh 2.68, Rh 2.68"], "heights_over_the_clean_slab's_highest_atom_but_H_ang": [2.17], "largest_move_of_a_slab_atom_but_H_ang": 0.03, "bader_charge_e": 0.12, "atoms'_Hirshfeld_moments_muB": [0.0], "moment_of_the_cell_muB": 0.0, "work_function_eV": 4.77}}, "free_atom's_unpaired_electrons": {"PBEsol": 1.0, "r²SCAN+rVV10": 1.0, "RPBE": 1.0}, "bulk_metal_cohesive_energy_eV": {"PBEsol": 3.09, "r²SCAN+rVV10": 3.17, "RPBE": 2.02}, "clean_slab_in_PBEsol": {"work_function_eV": 5.29}, "other_runs": "Those of the lone adatom, the clean slab and the other references are in this pair's record of two atoms, and each smaller cluster's in its own.", "notes_on_the_results": {"doubts": ["The clean slab is magnetic in r²SCAN+rVV10, which may be an artefact, and the energies there include whatever of that magnetism the metal quenches."]}, "run_times": ["search for a cluster's structures on the learned potential PET-MAD-S v1.6.0 (70 atoms): 420 s on 8 vCPUs (AMD EPYC).", "search for a cluster's structures on the learned potential PET-OMat-S v1.0.0 (70 atoms): 188 s on 8 vCPUs (Intel Xeon).", "PBEsol points of a first look at a cluster (first steps chosen on PET-MAD-S v1.6.0, corrected to them), in the DFT code, 13 runs (70 atoms): 56 to 347 s each on 8 vCPUs (AMD EPYC, AMD EPYC 9755, Intel Xeon).", "PBEsol points of a first look at a cluster (first steps chosen on PET-OMat-S v1.0.0, corrected to them), in the DFT code, 9 runs (70 atoms): 57 to 119 s each on 8 vCPUs (AMD EPYC, AMD EPYC 9755, Intel Xeon).", "PBEsol points that relax a cluster, with the search for lower states (first steps chosen on PET-MAD-S v1.6.0, corrected to them), in the DFT code, 4 runs (70 atoms): 248 to 324 s each on 16 vCPUs (AMD EPYC).", "r²SCAN+rVV10 points that relax a cluster, with the search for lower states (first steps chosen on PET-MAD-S v1.6.0, corrected to them), in the DFT code, 2 runs (70 atoms): 694 to 885 s each on 16 vCPUs (AMD EPYC).", "RPBE points that relax a cluster, with the search for lower states (first steps chosen on PET-MAD-S v1.6.0, corrected to them), in the DFT code, 2 runs (70 atoms): 327 to 485 s each on 16 vCPUs (AMD EPYC, Intel Xeon).", "PBEsol single points of a cluster lifted off its slab, with the search for lower states, in the DFT code, 2 runs (6 atoms): 33 to 52 s each on 8 vCPUs (Intel Xeon)."]}